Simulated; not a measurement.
{"material": "Fm-3m La(110) on Pn-3m Cu₂O(110)", "family": "metals on semiconductors and insulators", "design": {"substrate": "Cu2O", "film": "La Fm-3m", "fit": 1}, "method": "Our DFT code. r²SCAN+rVV10 with PAW at 480 eV and a dipole correction, on two stoichiometric slabs that meet at one interface, in vacuum. A metal's slab is about 12 Å thick, and another's about 18 to 22 Å, or less in the densest crystals. The learned potential PET-MAD, with D3, thins the strained film, relaxes each slab's far face, and searches the placings of a few stored endings. It moves a magnetic metal, and some other magnets, only as a whole, and those thin as a usual metal does. For up to three pairs of endings, DFT then relaxes up to 6 Å on each side of the interface, with the rest of the film rigid, and the same atoms of each slab alone. The values are those of the pair with the highest work of separation less the cost of its two cuts, which is the potential's less what the bare slabs gain in DFT. Band edges are the unstrained bulk crystals' in HSE06, plus spin–orbit shifts from r²SCAN in VASP where an element is as heavy as Cu (in a magnet, only with Se, Br, Te or I). They are lined up by the atoms' potentials in each slab's middle, and followed to the interface along any field there. Where a metal's carriers enter r²SCAN's own bands, they are read just behind the relaxed atoms. The crystals were relaxed once beforehand in VASP's r²SCAN+rVV10, and PET-MAD ranked their faces.", "check_against_measurements": {"summary": "The barriers were compared with published measurements on 249 pairs, whatever face was measured and with a pair's two barriers related by its measured gap, and were 0.45 eV off for electrons and 0.53 for holes (root mean square), with the largest misses on wide gaps. Their differences between two substrates under one metal beat predicting none, though for electrons only narrowly without the gaps of over 5 eV, but those between two metals on one substrate didn't: they were 0.44 eV off against 0.38, though 70% of those measured at 0.2 eV or more had the right sign. The works were compared with those of 62 pairs, mostly from liquid drops on ceramics or glass and then raised by 28% (the median by which the solid metals' calculated surface energies exceed their liquids' measured surface tensions), and were 0.76 J/m² too high on average, most of all on nitrides, SiC and diamond, and their differences were worse than predicting none (1.04 against 0.54 J/m²). The dipole is unchecked. Where two metals' barriers were calculated to differ by 0.65 eV or more, the measured difference was typically a third of that, so a ranking of metals is the calculation's, and may not hold in real contacts. The 25 electron barriers that were calculated at 0.6 eV or less, with 1.5 eV or more for holes, were 0.5 eV too low on average. About a fifth of the library was added after this comparison: most of its magnets, ordered alloys and semimetals, every crystal of over 24 atoms, and those with Pr, Nd or a noble gas. Eleven electron barriers with those metals, seven of them Cr's, were then 0.77 eV off, or 0.43 without Cr on BN, which was 2.2 eV too low. Three more were stopped unfinished.", "properties": {"electron barrier": {"bar": "missed, with an error in a change of substrate of 0.63 eV, against a bar of 0.40 and 1.31 for predicting no change", "least_change_taken_as_resolved": "0.65 eV"}, "hole barrier": {"bar": "missed, with an error in a change of substrate of 0.80 eV, against a bar of 0.40 and 1.71 for predicting no change", "least_change_taken_as_resolved": "0.8 eV"}}, "failed": {"a barrier's change between two metals on one substrate": "an error of 0.44 eV, against a bar of 0.40 and 0.38 for predicting no change", "work of separation": "an error in a change of 1.04 J/m², against a bar of 0.45 and 0.54 for predicting no change"}}, "known_limit": "Against measurements of liquid metals on crystals with a gap, this method's works of separation did worse than predicting no change. They are those of ideal, clean faces, and can be many times the measured ones, above all on diamond, SiC and nitrides.", "no_result": "In the learned potential PET-MAD the two crystals' atoms mix at once, so the search found no abrupt interface.", "run_times": ["HSE06 band edges of a bulk crystal in our DFT code (6 atoms): 9 s on 16 vCPUs (AMD EPYC).", "r²SCAN+rVV10 potentials and edges of a bulk crystal in our DFT code (6 atoms): 6 s on 16 vCPUs (AMD EPYC)."]}